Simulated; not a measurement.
{"formula": "RaPd(SeO3)2", "space_group": "C2/c", "property": "orbital make-up of the electronic states", "method": {"name": "r²SCAN, with Löwdin's projections of the states", "program": "our DFT code", "known_error": "In our tests on 61 crystals, our DFT code and VASP agreed within 0.05 eV on a centre and 1 point on a share nine times in ten, but another choice of orbitals often changes a share by 10 to 60% of itself, and typically moves a centre by 0.1 eV, or by 0.3 for an early metal's d and 0.7 for a metal's p."}, "notes": ["Our DFT code projects the states on free atoms' orbitals, made orthogonal by Löwdin's method, and our own script averages over energy, so counts and shares are approximate.", "A shell's centre is the mean energy of the middle 80% of its filled states, over all its element's atoms, and its marks are the means around their 10% and 90% points. Its count includes its share of the bonds, so a formally empty shell has one too.", "What a shell has below the lowest energy that is counted, as in the 2s bands of N, O and F, is left out, so its count can be short.", "Energies are from the valence-band top, and states are counted down to −12 eV. A shell may have gaps between its marks, so its centre is a mean and needn't be a level. Weight in a distant band can pull a mark far out, and the centre too.", "The shares of the highest filled and the lowest empty state are means over any states that are degenerate with them. Those within 0.3 eV can differ, since a flatter band nearby can outweigh that state.", "The rest of the states lies in shells that aren't named, such as most elements' outer s, or in no orbital, as between the atoms. Most metals' empty p shells aren't projected on, so their neighbours' counts and shares take in part of that weight.", "The empty d shell of Ra is projected on for the shares, and not for the counts.", "The d shell of Ra is wide enough to take in part of the neighbours' states, so its weight in the filled states can be too high.", "These states are calculated without spin–orbit coupling, which would split Se 4p.", "The remaining notes are on the crystal's structure and ground state.", "Nearly all the compounds of Ra from which the hull is built are copies of like elements' compounds, so a missing competing phase is likelier than usual.", "In our tests on compounds of Rh, Ir, Pd, Pt or Au with oxygen or a halogen, the gap in r²SCAN was typically 30 to 50% narrower than HSE06's, which may itself be too wide."], "structure": {"cell": {"a": 8.369, "b": 5.254, "c": 16.349, "beta": 91.38}, "sites": [["Ra", "4e", 0, 0.0194, 0.25], ["Pd", "4a", 0, 0, 0], ["Se", "8f", 0.1312, 0.4914, 0.0909], ["O", "8f", 0.0294, 0.224, 0.5986], ["O", "8f", 0.032, 0.2878, 0.4196], ["O", "8f", 0.1778, 0.4533, 0.1906]], "relaxed_in": "r²SCAN", "starting_structure": "a guess, made by putting other elements into another crystal's structure, with its cell estimated from like compounds, by learned potentials and a fit to DFT's volumes"}, "values": {"filled_shells": {"Pd 4d": {"electrons_per_atom": 8.6, "centre_eV": -1.71, "lower_mark_eV": -5.3, "upper_mark_eV": -0.4}, "Se 4p": {"electrons_per_atom": 2.1, "centre_eV": -5.63, "lower_mark_eV": -7.3, "upper_mark_eV": -2.0}, "O 2p": {"electrons_per_atom": 4.9, "centre_eV": -3.63, "lower_mark_eV": -7.1, "upper_mark_eV": -1.4}}, "shares_within_0.3_eV_of_the_valence_band_top_percent": {"Pd 4d": 57, "O 2p": 31, "Se 4p": 4, "Ra 6d": 1, "the rest": 8}, "shares_within_0.3_eV_of_the_conduction_band_bottom_percent": {"Pd 4d": 52, "O 2p": 33, "Se 4p": 3, "Ra 6d": 1, "the rest": 10}, "shares_of_the_highest_filled_state_percent": {"Pd 4d": 56, "O 2p": 33, "Se 4p": 4, "the rest": 7}, "shares_of_the_lowest_empty_state_percent": {"Pd 4d": 52, "O 2p": 31, "Se 4p": 3, "Ra 6d": 2, "the rest": 11}}, "ground_state": {"method": "r²SCAN", "program": "our DFT code", "energy_above_hull_meV_per_atom": 2, "magnetic_order": "none"}, "run_times": {"this_property": ["Our DFT code, r²SCAN single point with density of states, 2 runs (20 atoms, 108 k-points, 676-point k-mesh for the density of states): 44 to 99 s each on 16 vCPUs.", "Of these, the runs added for the analysis of the shells (methods run: r²SCAN) used 26 vCPU-minutes.", "Of these, the runs added for the analysis of the band edges (methods run: r²SCAN) used 12 vCPU-minutes.", "A calculation may also rest on runs that weren't added for it."]}}